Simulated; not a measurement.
{"material": "P-4m2 InGaAs₂(100) [zincblende (110)] on F-43m GaAs(110)", "family": "junctions of semiconductors and insulators", "design": {"substrate": "GaAs", "film": "InGaAs2", "fit": 1}, "method": "One abrupt interface between two stoichiometric slabs in vacuum, at 0 K, with the film strained to the substrate. Indices are on the axes of each space group's standard setting. Each crystal was relaxed beforehand in r²SCAN+rVV10 in VASP. The learned potential PET-MAD ranked its faces and endings, and with D3 chose the arrangement, and but for magnetic metals and some other magnets set the film's thinning and inner displacements and each slab's far face, which DFT holds as they are. r²SCAN+rVV10 in our DFT code (PAW, 480 eV, dipole correction) relaxed up to 6 Å on each side of the interface, and the same atoms of each slab alone, for up to three pairs of endings. The values are those of the pair with the highest work of separation less the cost of its two cuts, which is the potential's less what the bare slabs gain in DFT. Band edges are those of the unstrained bulk crystals in HSE06, plus any spin–orbit shift from r²SCAN in VASP, lined up by the atoms' potentials in each slab's middle, and followed to the interface along any field there.", "check_against_measurements": {"summary": "The valence offsets were compared with published measurements on 103 pairs, whatever face was measured, and the conduction offsets on 40, many of them derived from measured gaps. They were 0.91 and 0.93 eV off (root mean square). Half of the valence offsets were within 0.38 eV, but 19 missed by over 1 eV, and the worst by 3.9 eV. Sorted afterwards, those with a face that is said to be made neutral by a partly filled plane, or with a warning of a field, did no better than predicting no change, and those with a gap of over 6 eV were about 1.2 eV off. The work and the dipole are unchecked. About a fifth of the library was added after this comparison: most of its magnets, ordered alloys and semimetals, every crystal of over 24 atoms, and those with Pr, Nd or a noble gas.", "properties": {"valence offset": {"bar": "missed, with a mean error in a change of 0.92 eV, against a bar of 0.35 and 1.76 for predicting no change", "least_change_taken_as_resolved": "0.95 eV"}, "conduction offset": {"bar": "missed, with a mean error in a change of 0.70 eV, against a bar of 0.35 and 1.42 for predicting no change", "least_change_taken_as_resolved": "0.95 eV"}}}, "known_limit": "Our DFT code often warns that a k-mesh, which is shifted off Γ, lacks the crystal's symmetry. For 107 bulk crystals with that warning, the HSE06 gaps were within 0.1 eV of VASP's. Its effect on the slabs is untested.", "warnings": ["Under this face, InGaAs₂'s ordered cell has planes with unlike shares of In and Ga, where a random alloy's are alike. So its bare levels and the values belong to this ordering and ending, and needn't be the alloy's.", "InGaAs₂ is a small ordered cell, which stands for a crystal whose mixed atoms are usually disordered. Its gap and band edges may differ from a random one's by a few tenths of an eV.", "Nothing tests how far the two crystals would react in time, or whether this interface could be grown. Other faces, endings or oxygen contents can give very different values."], "substrate": {"formula": "GaAs", "space_group": "F-43m", "lattice_lengths_A": [5.65, 5.65, 5.65], "face": "(110)", "cells_in_the_ending": 1, "outer_planes_before_relaxing": "GaAs, GaAs at 2.0 Å", "on_the_relaxed_bare_face": "each element's outermost atom lies at a depth of 0.0 Å for As and 0.7 Å for Ga", "hse06_gap_eV": 1.31, "r2scan_rvv10_gap_without_spin_orbit_coupling_eV": 1.02, "spin_orbit_coupling_included": true, "bare_ionisation_energy_eV": 5.17, "bare_electron_affinity_eV": 3.87}, "film": {"formula": "InGaAs2", "space_group": "P-4m2", "lattice_lengths_A": [4.129, 4.129, 5.929], "face": "(100)", "cells_in_the_ending": 1, "outer_planes_before_relaxing": "GaAs, InAs at 2.1 Å", "on_the_relaxed_bare_face": "each element's outermost atom lies at a depth of 0.0 Å for As, 0.8 Å for Ga and 2.3 Å for In", "note": "The lattice lengths are the unstrained crystal's, and the bare levels the strained film's.", "hse06_gap_eV": 0.56, "r2scan_rvv10_gap_without_spin_orbit_coupling_eV": 0.33, "spin_orbit_coupling_included": true, "bare_ionisation_energy_eV": 5.1, "bare_electron_affinity_eV": 4.54}, "fit": "1 cell of InGaAs₂(100) on 1 of GaAs(110), with [010] along [1-10], in 22.6 Å² and 48 atoms; the film is strained by −3.2% and −4.7% in the plane and +3.2% along its normal", "values": {"valence_offset_eV": 0.14, "conduction_offset_eV": -0.61, "work_of_separation_J_per_m2": 1.63, "shortest_distance_across_A": 2.43, "interface_dipole_eV": 0.07, "alignment": "between types I and II, as the two valence edges are nearly level"}, "standard_errors": {"work_of_separation_J_per_m2": 0.02, "valence_offset_eV": 0.01, "conduction_offset_eV": 0.01, "interface_dipole_eV": 0.16, "shortest_distance_across_A": 0.01}, "definitions": {"valence_offset_eV": "The film's valence edge less the substrate's.", "conduction_offset_eV": "The film's conduction edge less the substrate's.", "work_of_separation_J_per_m2": "The energy to part the interface into two relaxed slabs, with the film still strained.", "shortest_distance_across_A": "The shortest distance between an atom of the substrate and one of the film.", "interface_dipole_eV": "How far joining raises the film's levels against the substrate's, from where a common vacuum level puts them.", "standard_errors": "Rough allowances for tied endings, a field in a slab, charge in r²SCAN's bands or a semimetal's gap on the k-mesh. They aren't statistical, and leave out the method's own error."}, "search": ["the learned potential PET-MAD, with D3's dispersion, relaxed 32 placings of 2 pairs of endings, and has a work of separation of 1.55 J/m² for this one", "GaAs ends, before relaxing and in one cell of its face, in GaAs, GaAs at 2.0 Å", "InGaAs₂ ends, before relaxing and in one cell of its face, in GaAs, InAs at 2.1 Å", "InGaAs₂'s indices are on its ordered cell's axes, and its (100) is the (110) face of its parent zincblende"], "other_endings": ["in the same DFT with InGaAs₂ ending in InAs, GaAs at 2.1 Å, which ranks 0.04 J/m² behind: valence offset +0.11 eV, conduction offset −0.63 eV, dipole −0.24 eV and work of separation 1.59 J/m², with a bare ionisation energy of 4.82 eV for InGaAs₂ and As–Ga nearest across (its joined cell's furthest atom, of As, moved 0.08 Å)", "another pair of endings ties with the first, in this ranking or in the potential's alone, so its values could have come first"], "bonding": "shortest distance across 2.43 Å (As–Ga, the film's atom first); contacts within 1.17 times their covalent radii and 0.7 Å of both atoms' shortest: As–Ga 4.4 per nm² at 2.43 Å, Ga–As 4.4 per nm² at 2.46 Å", "structure": {"cell_A": [[3.995, 0.0, 0.0], [0.0, 5.65, 0.0], [0.0, 0.0, 61.44]], "symbols": "Ga As Ga As Ga As Ga As Ga As Ga As Ga As Ga As Ga As Ga As Ga As Ga As In As Ga As In As Ga As In As Ga As In As Ga As In As Ga As In As Ga As", "substrate_atoms": 24, "positions_from_the_learned_potential_A": [[1.99, 2.42, 7.48], [3.99, 1.23, 6.81], [3.99, 0.01, 8.96], [1.99, 4.25, 9.06], [2.0, 2.81, 11.06], [3.99, 1.39, 11.03], [0.0, 0.0, 13.04], [2.0, 4.24, 13.04], [2.0, 2.82, 15.04], [0.0, 1.41, 15.04], [0.0, 0.0, 17.04], [2.0, 4.24, 17.04], [2.0, 2.82, 19.04], [0.0, 1.41, 19.04], [0.0, 0.0, 21.03], [2.0, 4.24, 21.03], [2.0, 2.82, 23.03], [0.0, 1.41, 23.03], [0.0, 5.65, 25.02], [2.0, 4.23, 25.03], [2.0, 2.82, 27.04], [0.0, 1.41, 27.0], [0.0, 5.64, 28.98], [2.0, 4.24, 29.04], [0.0, 5.17, 53.99], [2.0, 3.72, 54.63], [2.01, 2.78, 52.34], [0.01, 1.41, 52.26], [0.01, 5.58, 50.13], [2.01, 3.97, 50.16], [2.0, 2.76, 48.02], [0.01, 1.41, 48.02], [0.01, 5.6, 45.89], [2.0, 4.0, 45.89], [2.0, 2.76, 43.76], [0.01, 1.41, 43.76], [0.01, 5.6, 41.63], [2.0, 4.0, 41.63], [2.0, 2.76, 39.5], [0.01, 1.41, 39.5], [0.01, 5.6, 37.37], [2.0, 4.0, 37.37], [2.0, 2.75, 35.26], [0.0, 1.4, 35.24], [0.0, 5.61, 33.09], [2.0, 4.01, 33.15], [2.0, 2.8, 31.03], [0.0, 1.42, 30.94]], "relaxed_positions_A": [[1.99, 2.42, 7.48], [3.99, 1.23, 6.81], [3.99, 0.01, 8.96], [1.99, 4.25, 9.06], [2.0, 2.81, 11.06], [3.99, 1.39, 11.03], [0.0, 0.0, 13.04], [2.0, 4.24, 13.04], [2.0, 2.82, 15.04], [0.0, 1.41, 15.04], [0.0, 0.0, 17.04], [2.0, 4.24, 17.04], [2.0, 2.82, 19.04], [0.0, 1.41, 19.04], [0.0, 0.0, 21.03], [2.0, 4.24, 21.03], [2.0, 2.82, 23.03], [0.0, 1.41, 23.03], [0.0, 5.65, 25.02], [2.0, 4.23, 25.03], [2.0, 2.82, 27.04], [0.0, 1.41, 27.0], [0.0, 5.64, 28.98], [2.0, 4.24, 29.04], [0.0, 5.17, 53.99], [2.0, 3.72, 54.63], [2.01, 2.78, 52.34], [0.01, 1.41, 52.26], [0.01, 5.58, 50.13], [2.01, 3.97, 50.16], [2.0, 2.76, 48.02], [0.01, 1.41, 48.02], [0.01, 5.6, 45.89], [2.0, 4.0, 45.89], [2.0, 2.76, 43.76], [0.01, 1.41, 43.76], [0.01, 5.6, 41.63], [2.0, 4.0, 41.63], [2.0, 2.76, 39.5], [0.01, 1.41, 39.5], [0.01, 5.6, 37.37], [2.0, 4.0, 37.37], [2.0, 2.75, 35.26], [0.0, 1.4, 35.24], [0.0, 5.61, 33.09], [2.0, 4.01, 33.15], [2.0, 2.8, 31.03], [0.0, 1.42, 30.94]], "largest_force_eV_per_A": 0.044}, "run_times": ["structure search with the learned potential PET-MAD and D3 (48 atoms): 145 s on 16 vCPUs (AMD EPYC).", "r²SCAN+rVV10 potentials and edges of a bulk crystal in our DFT code, 2 runs (2 to 4 atoms): 6 to 9 s each on 16 vCPUs (AMD EPYC, Intel Xeon).", "HSE06 band edges of a bulk crystal in our DFT code, 2 runs (2 to 4 atoms): 7 to 11 s each on 16 vCPUs (AMD EPYC, Intel Xeon).", "r²SCAN+rVV10 relaxation of a slab in our DFT code, 5 runs (24 to 48 atoms): 18 to 41 s each on 16 vCPUs (AMD EPYC).", "r²SCAN+rVV10 single point of a slab in our DFT code, 5 runs (24 to 48 atoms): 16 to 56 s each on 16 vCPUs (AMD EPYC)."]}